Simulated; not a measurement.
{"material": "P6₃mc CdSe(11-20) on Fm-3m NdN(100)", "family": "junctions of semiconductors and insulators", "design": {"substrate": "NdN", "film": "CdSe", "fit": 1}, "method": "One abrupt interface between two stoichiometric slabs in vacuum, at 0 K, with the film strained to the substrate. Indices are on the axes of each space group's standard setting. Each crystal was relaxed beforehand in r²SCAN+rVV10 in VASP. The learned potential PET-MAD ranked its faces and endings, and with D3 chose the arrangement, and but for magnetic metals and some other magnets set the film's thinning and inner displacements and each slab's far face, which DFT holds as they are. r²SCAN+rVV10 in our DFT code (PAW, 480 eV, dipole correction) relaxed up to 6 Å on each side of the interface, and the same atoms of each slab alone, for up to three pairs of endings. The values are those of the pair with the highest work of separation less the cost of its two cuts, which is the potential's less what the bare slabs gain in DFT. Band edges are those of the unstrained bulk crystals in HSE06, plus any spin–orbit shift from r²SCAN in VASP, lined up by the atoms' potentials in each slab's middle, and followed to the interface along any field there.", "check_against_measurements": {"summary": "The valence offsets were compared with published measurements on 103 pairs, whatever face was measured, and the conduction offsets on 40, many of them derived from measured gaps. They were 0.91 and 0.93 eV off (root mean square). Half of the valence offsets were within 0.38 eV, but 19 missed by over 1 eV, and the worst by 3.9 eV. Sorted afterwards, those with a face that is said to be made neutral by a partly filled plane, or with a warning of a field, did no better than predicting no change, and those with a gap of over 6 eV were about 1.2 eV off. The work and the dipole are unchecked. About a fifth of the library was added after this comparison: most of its magnets, ordered alloys and semimetals, every crystal of over 24 atoms, and those with Pr, Nd or a noble gas.", "properties": {"valence offset": {"bar": "missed, with a mean error in a change of 0.92 eV, against a bar of 0.35 and 1.76 for predicting no change", "least_change_taken_as_resolved": "0.95 eV"}, "conduction offset": {"bar": "missed, with a mean error in a change of 0.70 eV, against a bar of 0.35 and 1.42 for predicting no change", "least_change_taken_as_resolved": "0.95 eV"}}}, "warnings": ["The 4f electrons of Nd are held in the core, as for a trivalent atom, by pslibrary's PAW files with an added f projector that was set by agreement with VASP.", "In real NdN, 4f levels can lie inside this gap, which may then be narrower, and neither code has them.", "Nothing tests how far the two crystals would react in time, or whether this interface could be grown. Other faces, endings or oxygen contents can give very different values."], "substrate": {"formula": "NdN", "space_group": "Fm-3m", "lattice_lengths_A": [5.144, 5.144, 5.144], "face": "(100)", "cells_in_the_ending": 1, "outer_planes_before_relaxing": "NdN, NdN at 2.6 Å", "on_the_relaxed_bare_face": "each element's outermost atom lies at a depth of 0.0 Å for Nd and 0.1 Å for N", "hse06_gap_eV": 0.5, "r2scan_rvv10_gap_without_spin_orbit_coupling_eV": 0.09, "spin_orbit_coupling_included": true, "bare_ionisation_energy_eV": 3.61, "bare_electron_affinity_eV": 3.12}, "film": {"formula": "CdSe", "space_group": "P6_3mc", "lattice_lengths_A": [4.328, 4.328, 7.049], "face": "(11-20)", "cells_in_the_ending": 1, "outer_planes_before_relaxing": "Cd₂Se₂, Cd₂Se₂ at 2.2 Å", "on_the_relaxed_bare_face": "each element's outermost atom lies at a depth of 0.0 Å for Se and 0.7 Å for Cd", "note": "The lattice lengths are the unstrained crystal's, and the bare levels the strained film's.", "hse06_gap_eV": 1.46, "r2scan_rvv10_gap_without_spin_orbit_coupling_eV": 1.08, "spin_orbit_coupling_included": true, "bare_ionisation_energy_eV": 6.13, "bare_electron_affinity_eV": 4.67}, "fit": "1 cell of CdSe(11-20) on 4 of NdN(100), with [1-100] along [011], in 52.9 Å² and 116 atoms; the film is strained by +3.2% and −3.0% in the plane and +0.2% along its normal", "values": {"valence_offset_eV": -0.56, "conduction_offset_eV": 0.4, "work_of_separation_J_per_m2": 0.73, "shortest_distance_across_A": 2.36, "interface_dipole_eV": 1.96, "alignment": "straddling (type I), with the lower conduction edge in NdN and the higher valence edge in NdN"}, "standard_errors": {}, "definitions": {"valence_offset_eV": "The film's valence edge less the substrate's.", "conduction_offset_eV": "The film's conduction edge less the substrate's.", "work_of_separation_J_per_m2": "The energy to part the interface into two relaxed slabs, with the film still strained.", "shortest_distance_across_A": "The shortest distance between an atom of the substrate and one of the film.", "interface_dipole_eV": "How far joining raises the film's levels against the substrate's, from where a common vacuum level puts them."}, "search": ["the learned potential PET-MAD, with D3's dispersion, relaxed 32 placings, and has a work of separation of 0.83 J/m² for this one", "NdN ends, before relaxing and in one cell of its face, in NdN, NdN at 2.6 Å", "CdSe ends, before relaxing and in one cell of its face, in Cd₂Se₂, Cd₂Se₂ at 2.2 Å", "the potential has no spin, and was given La in place of Nd"], "other_endings": [], "bonding": "shortest distance across 2.36 Å (Cd–N, the film's atom first); contacts within 1.17 times their covalent radii and 0.7 Å of both atoms' shortest: Cd–N 3.8 per nm² at 2.36 Å, Se–Nd 7.6 per nm² at 3.07–3.61 Å", "structure": {"cell_A": [[7.275, 0.0, 0.0], [0.0, 7.275, 0.0], [0.0, 0.0, 60.48]], "symbols": "Nd N Nd N Nd N Nd N Nd N Nd N Nd N Nd N Nd N Nd N Nd N Nd N Nd N Nd N Nd N Nd N Nd N Nd N Nd N Nd N Nd N Nd N Nd N Nd N Nd N Nd N Nd N Nd N Nd N Nd N Nd N Nd N Nd N Nd N Nd N Nd N Cd Cd Se Se Cd Cd Se Se Cd Cd Se Se Cd Cd Se Se Cd Cd Se Se Cd Cd Se Se Cd Cd Se Se Cd Cd Se Se Cd Cd Se Se Cd Cd Se Se Cd Cd Se Se", "substrate_atoms": 72, "positions_from_the_learned_potential_A": [[0.0, 0.0, 7.69], [1.82, 1.81, 7.81], [1.82, 1.82, 10.29], [7.27, 0.0, 10.19], [0.0, 0.0, 12.95], [1.82, 1.82, 12.95], [1.82, 1.82, 15.52], [0.0, 7.28, 15.52], [0.0, 0.0, 18.09], [1.82, 1.82, 18.09], [1.82, 1.82, 20.66], [0.0, 0.0, 20.66], [0.0, 0.0, 23.24], [1.82, 1.82, 23.24], [1.84, 1.8, 25.85], [0.01, 7.26, 25.97], [7.09, 7.08, 28.47], [2.08, 2.09, 28.19], [0.0, 3.64, 7.69], [1.82, 5.45, 7.81], [1.82, 5.46, 10.29], [7.27, 3.64, 10.19], [7.28, 3.64, 12.95], [1.82, 5.46, 12.95], [1.82, 5.46, 15.52], [0.0, 3.64, 15.52], [0.0, 3.64, 18.09], [1.82, 5.46, 18.09], [1.82, 5.46, 20.66], [7.28, 3.64, 20.66], [0.0, 3.64, 23.24], [1.82, 5.46, 23.24], [1.86, 5.44, 25.93], [7.27, 3.63, 25.96], [0.18, 3.45, 28.47], [1.8, 5.39, 28.62], [3.64, 0.0, 7.69], [5.45, 1.81, 7.81], [5.46, 1.82, 10.29], [3.64, 0.0, 10.19], [3.64, 7.28, 12.95], [5.46, 1.82, 12.95], [5.46, 1.82, 15.52], [3.64, 7.28, 15.52], [3.64, 0.0, 18.09], [5.46, 1.82, 18.09], [5.46, 1.82, 20.66], [3.64, 7.28, 20.66], [3.64, 0.0, 23.24], [5.46, 1.82, 23.24], [5.42, 1.8, 25.92], [3.58, 0.03, 25.84], [3.49, 0.12, 28.66], [5.48, 1.75, 28.63], [3.64, 3.64, 7.69], [5.45, 5.45, 7.81], [5.46, 5.46, 10.29], [3.64, 3.64, 10.19], [3.64, 3.64, 12.95], [5.46, 5.46, 12.95], [5.46, 5.46, 15.52], [3.64, 3.64, 15.52], [3.64, 3.64, 18.09], [5.46, 5.46, 18.09], [5.46, 5.46, 20.66], [3.64, 3.64, 20.66], [3.64, 3.64, 23.24], [5.46, 5.46, 23.24], [5.44, 5.44, 25.85], [3.7, 3.66, 25.85], [3.79, 3.76, 28.66], [5.2, 5.72, 28.19], [0.8, 5.73, 52.1], [6.49, 2.1, 52.1], [1.37, 0.87, 52.79], [5.92, 4.5, 52.78], [4.85, 5.34, 50.54], [2.45, 1.7, 50.54], [4.92, 0.77, 50.45], [2.37, 4.41, 50.46], [1.22, 5.37, 48.27], [6.08, 1.73, 48.27], [1.27, 0.76, 48.33], [6.03, 4.4, 48.33], [4.87, 5.33, 46.15], [2.43, 1.7, 46.14], [4.89, 0.73, 46.14], [2.41, 4.37, 46.15], [1.23, 5.33, 43.98], [6.06, 1.7, 43.97], [1.25, 0.73, 43.97], [6.04, 4.37, 43.98], [4.87, 5.33, 41.81], [2.43, 1.7, 41.8], [4.89, 0.73, 41.8], [2.41, 4.37, 41.81], [1.23, 5.33, 39.64], [6.06, 1.7, 39.64], [1.25, 0.73, 39.64], [6.04, 4.37, 39.64], [4.87, 5.33, 37.47], [2.43, 1.7, 37.47], [4.89, 0.73, 37.47], [2.41, 4.37, 37.47], [1.27, 5.32, 35.28], [6.02, 1.68, 35.29], [1.2, 0.7, 35.34], [6.09, 4.34, 35.35], [4.93, 5.36, 33.24], [2.36, 1.72, 33.24], [4.82, 0.74, 33.09], [2.48, 4.37, 33.09], [1.4, 5.41, 30.95], [5.88, 1.76, 30.94], [1.17, 0.78, 31.11], [6.12, 4.42, 31.11]], "relaxed_positions_A": [[0.0, 0.0, 7.69], [1.82, 1.81, 7.81], [1.82, 1.82, 10.29], [7.27, 0.0, 10.19], [0.0, 0.0, 12.95], [1.82, 1.82, 12.95], [1.82, 1.82, 15.52], [0.0, 7.28, 15.52], [0.0, 0.0, 18.09], [1.82, 1.82, 18.09], [1.82, 1.82, 20.66], [0.0, 0.0, 20.66], [0.0, 0.0, 23.24], [1.82, 1.82, 23.24], [1.84, 1.8, 25.8], [0.02, 7.26, 25.86], [7.13, 7.14, 28.33], [1.97, 2.06, 28.12], [0.0, 3.64, 7.69], [1.82, 5.45, 7.81], [1.82, 5.46, 10.29], [7.27, 3.64, 10.19], [7.28, 3.64, 12.95], [1.82, 5.46, 12.95], [1.82, 5.46, 15.52], [0.0, 3.64, 15.52], [0.0, 3.64, 18.09], [1.82, 5.46, 18.09], [1.82, 5.46, 20.66], [7.28, 3.64, 20.66], [0.0, 3.64, 23.24], [1.82, 5.46, 23.24], [1.82, 5.45, 25.81], [7.26, 3.62, 25.86], [0.14, 3.51, 28.33], [1.81, 5.4, 28.42], [3.64, 0.0, 7.69], [5.45, 1.81, 7.81], [5.46, 1.82, 10.29], [3.64, 0.0, 10.19], [3.64, 7.28, 12.95], [5.46, 1.82, 12.95], [5.46, 1.82, 15.52], [3.64, 7.28, 15.52], [3.64, 0.0, 18.09], [5.46, 1.82, 18.09], [5.46, 1.82, 20.66], [3.64, 7.28, 20.66], [3.64, 0.0, 23.24], [5.46, 1.82, 23.24], [5.45, 1.81, 25.81], [3.58, 0.01, 25.85], [3.55, 0.06, 28.39], [5.47, 1.76, 28.42], [3.64, 3.64, 7.69], [5.45, 5.45, 7.81], [5.46, 5.46, 10.29], [3.64, 3.64, 10.19], [3.64, 3.64, 12.95], [5.46, 5.46, 12.95], [5.46, 5.46, 15.52], [3.64, 3.64, 15.52], [3.64, 3.64, 18.09], [5.46, 5.46, 18.09], [5.46, 5.46, 20.66], [3.64, 3.64, 20.66], [3.64, 3.64, 23.24], [5.46, 5.46, 23.24], [5.44, 5.44, 25.8], [3.7, 3.65, 25.85], [3.73, 3.7, 28.39], [5.31, 5.7, 28.12], [0.8, 5.74, 51.93], [6.49, 2.1, 51.93], [1.37, 0.88, 52.62], [5.92, 4.51, 52.62], [4.85, 5.35, 50.37], [2.44, 1.71, 50.38], [4.92, 0.78, 50.29], [2.37, 4.41, 50.29], [1.21, 5.37, 48.1], [6.08, 1.74, 48.1], [1.27, 0.77, 48.16], [6.03, 4.41, 48.16], [4.86, 5.34, 45.98], [2.42, 1.7, 45.98], [4.88, 0.74, 45.98], [2.4, 4.38, 45.98], [1.23, 5.34, 43.81], [6.06, 1.7, 43.81], [1.24, 0.74, 43.81], [6.04, 4.38, 43.81], [4.86, 5.34, 41.64], [2.42, 1.7, 41.64], [4.88, 0.74, 41.64], [2.4, 4.38, 41.64], [1.23, 5.34, 39.47], [6.06, 1.7, 39.47], [1.24, 0.74, 39.47], [6.04, 4.38, 39.47], [4.86, 5.34, 37.3], [2.42, 1.7, 37.3], [4.88, 0.74, 37.3], [2.4, 4.38, 37.3], [1.28, 5.31, 35.08], [6.01, 1.67, 35.08], [1.19, 0.69, 35.21], [6.1, 4.33, 35.21], [4.95, 5.33, 33.08], [2.33, 1.7, 33.07], [4.79, 0.71, 32.93], [2.5, 4.34, 32.93], [1.41, 5.36, 30.75], [5.87, 1.72, 30.75], [1.14, 0.7, 30.99], [6.15, 4.33, 30.99]], "largest_force_eV_per_A": 0.045}, "run_times": ["structure search with the learned potential PET-MAD and D3 (116 atoms): 162 s on 16 vCPUs (Intel Xeon).", "r²SCAN+rVV10 potentials and edges of a bulk crystal in our DFT code, 2 runs (2 to 4 atoms): 6 s each on 16 vCPUs (AMD EPYC, Intel Xeon).", "HSE06 band edges of a bulk crystal in our DFT code (2 atoms): 11 s on 16 vCPUs (Intel Xeon).", "HSE06 band edges of a bulk crystal in our DFT code (4 atoms): 26 s on 16 vCPUs (Intel Xeon).", "r²SCAN+rVV10 relaxation of a slab in our DFT code, 3 runs (44 to 116 atoms): 35 to 435 s each on 16 vCPUs (AMD EPYC, Intel Xeon).", "r²SCAN+rVV10 single point of a slab in our DFT code, 3 runs (44 to 116 atoms): 39 to 1,133 s each on 16 vCPUs (Intel Xeon)."]}